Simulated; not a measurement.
{"material": "Im-3m Fe(111) on P6₃/mmc InSe(0001)", "family": "metals on semiconductors and insulators", "design": {"substrate": "InSe", "film": "Fe", "fit": 1}, "method": "One abrupt interface between two stoichiometric slabs in vacuum, at 0 K, with the film strained to the substrate. Indices are on the axes of each space group's standard setting. Each crystal was relaxed beforehand in r²SCAN+rVV10 in VASP. The learned potential PET-MAD ranked its faces and endings, and with D3 chose the arrangement, and but for magnetic metals and some other magnets set the film's thinning and inner displacements and each slab's far face, which DFT holds as they are. r²SCAN+rVV10 in our DFT code (PAW, 480 eV, dipole correction) relaxed up to 6 Å on each side of the interface, and the same atoms of each slab alone, for up to three pairs of endings. The values are those of the pair with the highest work of separation less the cost of its two cuts, which is the potential's less what the bare slabs gain in DFT. Band edges are those of the unstrained bulk crystals in HSE06, plus any spin–orbit shift from r²SCAN in VASP, lined up by the atoms' potentials in each slab's middle, and followed to the interface along any field there.", "check_against_measurements": {"summary": "The barriers were compared with published measurements on 249 pairs, whatever face was measured and with a pair's two barriers related by its measured gap, and were 0.45 eV off for electrons and 0.53 for holes (root mean square), with the largest misses on wide gaps. Their differences between two substrates under one metal beat predicting none, though for electrons only narrowly without the gaps of over 5 eV, but those between two metals on one substrate didn't: they were 0.44 eV off against 0.38, though 70% of those measured at 0.2 eV or more had the right sign. The works were compared with those of 62 pairs, mostly from liquid drops on ceramics or glass and then raised by 28% (the median by which the solid metals' calculated surface energies exceed their liquids' measured surface tensions), and were 0.76 J/m² too high on average, most of all on nitrides, SiC and diamond, and their differences were worse than predicting none (1.04 against 0.54 J/m²). The dipole is unchecked. Where two metals' barriers were calculated to differ by 0.65 eV or more, the measured difference was typically a third of that, so a ranking of metals is the calculation's, and may not hold in real contacts. The 25 electron barriers that were calculated at 0.6 eV or less, with 1.5 eV or more for holes, were 0.5 eV too low on average. About a fifth of the library was added after this comparison: most of its magnets, ordered alloys and semimetals, every crystal of over 24 atoms, and those with Pr, Nd or a noble gas. Eleven electron barriers with those metals, seven of them Cr's, were then 0.77 eV off, or 0.43 without Cr on BN, which was 2.2 eV too low. Three more were stopped unfinished.", "properties": {"electron barrier": {"bar": "missed, with an error in a change of substrate of 0.63 eV, against a bar of 0.40 and 1.31 for predicting no change", "least_change_taken_as_resolved": "0.65 eV"}, "hole barrier": {"bar": "missed, with an error in a change of substrate of 0.80 eV, against a bar of 0.40 and 1.71 for predicting no change", "least_change_taken_as_resolved": "0.8 eV"}}, "failed": {"a barrier's change between two metals on one substrate": "an error of 0.44 eV, against a bar of 0.40 and 0.38 for predicting no change", "work of separation": "an error in a change of 1.04 J/m², against a bar of 0.45 and 0.54 for predicting no change"}}, "known_limit": "Against measurements of liquid metals on crystals with a gap, this method's works of separation did worse than predicting no change. They are those of ideal, clean faces, and can be many times the measured ones, above all on diamond, SiC and nitrides.", "warnings": ["Nothing tests how far the two crystals would react in time, or whether this interface could be grown. Other faces, endings or oxygen contents can give very different values."], "caution": "Some of these results are doubtful; see the notes after them.", "substrate": {"formula": "InSe", "space_group": "P6_3/mmc", "lattice_lengths_A": [4.026, 4.026, 16.911], "face": "(0001)", "cells_in_the_ending": 1, "outer_planes_before_relaxing": "Se, In at 1.3 Å", "on_the_relaxed_bare_face": "each element's outermost atom lies at a depth of 0.0 Å for Se and 1.3 Å for In", "hse06_gap_eV": 1.12, "r2scan_rvv10_gap_without_spin_orbit_coupling_eV": 0.81, "spin_orbit_coupling_included": true, "bare_ionisation_energy_eV": 5.69, "bare_electron_affinity_eV": 4.57}, "film": {"formula": "Fe", "space_group": "Im-3m", "lattice_lengths_A": [2.855, 2.855, 2.855], "face": "(111)", "cells_in_the_ending": 1, "outer_planes_before_relaxing": "Fe, Fe at 0.8 Å, Fe at 1.6 Å, Fe at 2.5 Å", "note": "The lattice lengths are the unstrained crystal's, and the bare levels the strained film's.", "bare_work_function_eV": 3.84}, "fit": "1 cell of Fe(111) on 1 of InSe(0001), with [1-10] along [11-20], in 14.0 Å² and 26 atoms; the film is strained by −0.3% and −0.3% in the plane and +0.3% along its normal", "values": {"electron_barrier_eV": 0.12, "hole_barrier_eV": 1.0, "work_of_separation_J_per_m2": 1.15, "shortest_distance_across_A": 2.47, "interface_dipole_eV": -0.84}, "standard_errors": {"electron_barrier_eV": 0.2, "hole_barrier_eV": 0.2, "interface_dipole_eV": 0.2}, "definitions": {"electron_barrier_eV": "The substrate's conduction edge less the Fermi level.", "hole_barrier_eV": "The Fermi level less the substrate's valence edge.", "work_of_separation_J_per_m2": "The energy to part the interface into two relaxed slabs, with the film still strained.", "shortest_distance_across_A": "The shortest distance between an atom of the substrate and one of the film.", "interface_dipole_eV": "How far joining raises the film's levels against the substrate's, from where a common vacuum level puts them.", "standard_errors": "Rough allowances for tied endings, a field in a slab, charge in r²SCAN's bands or a semimetal's gap on the k-mesh. They aren't statistical, and leave out the method's own error."}, "search": ["the learned potential PET-MAD, with D3's dispersion, relaxed 32 placings, and has a work of separation of 2.35 J/m² for this one", "InSe ends, before relaxing and in one cell of its face, in Se, In at 1.3 Å", "the potential has no spin, and was given Cr in place of Fe", "in the search, ferromagnetic Fe kept its bulk's structure throughout"], "other_endings": [], "bonding": "shortest distance across 2.47 Å (Fe–Se, the film's atom first); contacts within 1.17 times their covalent radii and 0.7 Å of both atoms' shortest: Fe–Se 49.9 per nm² at 2.47–2.86 Å, Fe–In 7.1 per nm² at 2.75 Å", "structure": {"cell_A": [[4.026, 0.0, 0.0], [-2.013, 3.486, 0.0], [0.0, 0.0, 48.0]], "symbols": "Se In In Se Se In In Se Se In In Se Fe Fe Fe Fe Fe Fe Fe Fe Fe Fe Fe Fe Fe Fe", "substrate_atoms": 12, "positions_from_the_learned_potential_A": [[0.01, 2.33, 6.78], [2.02, 1.17, 8.05], [2.01, 1.16, 10.85], [0.0, 2.32, 12.11], [2.01, 1.16, 15.24], [0.0, 2.32, 16.51], [0.0, 2.32, 19.3], [2.01, 1.16, 20.57], [0.0, 2.32, 23.7], [2.01, 1.17, 24.97], [2.04, 1.08, 27.73], [0.02, 2.24, 29.66], [2.03, 3.4, 41.22], [2.03, 1.08, 40.39], [0.02, 2.24, 39.57], [2.03, 3.4, 38.74], [2.03, 1.08, 37.91], [0.02, 2.24, 37.09], [2.03, 3.4, 36.26], [2.03, 1.08, 35.43], [0.02, 2.24, 34.61], [2.03, 3.4, 33.78], [2.03, 1.08, 32.95], [0.02, 2.24, 32.13], [2.03, 3.4, 31.3], [2.03, 1.08, 30.47]], "relaxed_positions_A": [[0.01, 2.33, 6.78], [2.02, 1.17, 8.05], [2.01, 1.16, 10.85], [0.0, 2.32, 12.11], [2.01, 1.16, 15.24], [0.0, 2.32, 16.51], [0.0, 2.32, 19.3], [2.01, 1.16, 20.57], [0.0, 2.32, 23.7], [2.01, 1.17, 24.95], [2.04, 1.06, 27.73], [0.02, 2.24, 29.65], [2.03, 3.4, 41.22], [2.03, 1.08, 40.39], [0.02, 2.24, 39.57], [2.03, 3.4, 38.74], [2.03, 1.08, 37.91], [0.02, 2.24, 37.09], [2.03, 3.4, 36.26], [2.03, 1.08, 35.45], [0.02, 2.24, 34.63], [2.03, 3.4, 33.79], [2.04, 1.07, 32.96], [0.02, 2.24, 32.16], [2.04, 3.4, 31.32], [2.04, 1.08, 30.48]], "largest_force_eV_per_A": 0.068}, "notes_on_the_results": {"warnings": ["The Fermi level has reached r²SCAN's own conduction band, whose carriers hold it back, so the barriers are less sure. The edges are read just behind the relaxed atoms."]}, "run_times": ["structure search with the learned potential PET-MAD and D3 (26 atoms): 80 s on 16 vCPUs (AMD EPYC).", "r²SCAN+rVV10 potentials and edges of a bulk crystal in our DFT code (8 atoms): 8 s on 16 vCPUs (Intel Xeon).", "HSE06 band edges of a bulk crystal in our DFT code (8 atoms): 14 s on 16 vCPUs (Intel Xeon).", "r²SCAN+rVV10 relaxation of a slab in our DFT code, 3 runs (12 to 26 atoms): 14 to 178 s each on 16 vCPUs (AMD EPYC).", "r²SCAN+rVV10 single point of a slab in our DFT code, 3 runs (12 to 26 atoms): 14 to 186 s each on 16 vCPUs (AMD EPYC)."]}